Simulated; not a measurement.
{"material": "amorphous Si₉₅Al₅ oxynitride with 37% N", "family": "silicate, aluminate and oxynitride glasses", "design": {"Al": 5, "Mg": 0, "Sr": 0, "La": 0, "Y": 0, "Sc": 0, "Ta": 0, "Ti": 0, "nitrogen": 37}, "nominal_atomic_percent": {"Si": 35.62, "Al": 1.88, "O": 39.38, "N": 23.12}, "method": "One small cell of this glass, which a learned potential quenched from the melt. r²SCAN in the DFT code relaxed the atoms without spin, in a cell whose volume the potential had set, and HSE06 was run on the result. A gap lies between a cell's highest filled and lowest empty levels at Γ, so tail and defect states count. The formation energy is from the elements' crystals and O₂ and N₂ molecules, with no correction. The quench is many orders of magnitude faster than any real melt's, and the glass has no hydrogen or pores, so a deposited film may be denser or lighter. This composition may crystallise, unmix or lose nitrogen when it is really melted.", "check_against_measurements": "None of these values has been checked against measurements.", "atoms_in_the_cell": {"Al": 1, "N": 19, "O": 31, "Si": 29}, "shows_crystalline_order": false, "formation_energy_ev_per_atom": -2.063, "r2scan_gap_ev": 3.374, "hse06_gap_ev": 4.307, "relaxation": {"converged": true, "steps": 7, "energy_change_ev": -0.113, "largest_force_left_ev_per_angstrom": 0.05}, "structure_from_the_learned_potential": {"cubic_cell_side_angstrom": 10.044, "positions_angstrom": {"Al": [[6.409, 1.268, 6.076]], "N": [[1.26, 8.656, 7.537], [6.19, 0.31, 7.833], [1.545, 2.321, 9.563], [3.13, 0.188, 8.949], [6.232, 7.569, 7.442], [5.126, 8.596, 9.366], [2.822, 2.517, 3.978], [2.661, 3.882, 7.659], [6.841, 3.812, 9.326], [3.321, 6.658, 8.057], [7.268, 2.402, 1.372], [7.063, 9.559, 2.509], [0.507, 7.204, 4.956], [9.017, 9.387, 4.378], [3.891, 8.968, 6.702], [7.421, 1.595, 4.303], [2.173, 1.305, 6.691], [9.3, 7.957, 1.908], [3.543, 0.217, 4.37]], "O": [[4.584, 3.556, 0.956], [7.572, 5.372, 6.837], [0.168, 1.91, 4.386], [0.869, 9.907, 0.424], [6.605, 7.297, 1.277], [2.909, 5.654, 5.64], [7.289, 7.347, 4.772], [0.926, 2.931, 2.13], [4.034, 7.981, 1.816], [4.806, 1.977, 5.964], [5.201, 1.569, 2.731], [7.842, 8.859, 9.732], [4.471, 7.628, 4.346], [9.57, 3.981, 0.298], [0.891, 4.47, 4.323], [0.08, 2.97, 7.296], [2.251, 4.723, 0.798], [5.129, 4.798, 7.208], [7.286, 2.866, 6.936], [4.328, 5.482, 2.604], [8.681, 7.838, 6.894], [2.929, 0.978, 1.584], [8.63, 1.841, 9.046], [0.642, 6.329, 7.649], [1.36, 8.765, 2.718], [1.447, 7.446, 0.068], [2.236, 6.505, 3.27], [6.095, 9.537, 5.125], [4.578, 6.05, 0.164], [5.213, 1.427, 10.024], [8.691, 0.924, 6.432]], "Si": [[1.737, 7.22, 8.502], [1.205, 2.982, 3.72], [7.757, 8.473, 1.322], [5.103, 7.495, 0.68], [3.765, 6.942, 3.064], [2.502, 9.816, 7.389], [8.257, 3.034, 0.077], [0.222, 7.593, 6.633], [8.939, 1.023, 4.769], [6.752, 8.885, 8.496], [3.317, 1.658, 5.426], [7.407, 6.939, 6.392], [3.631, 1.274, 3.008], [4.846, 0.327, 8.942], [4.553, 7.782, 7.779], [1.654, 2.654, 7.797], [7.342, 8.912, 4.153], [3.842, 4.95, 1.118], [4.451, 9.07, 5.095], [8.753, 2.173, 7.473], [6.821, 1.317, 2.721], [0.031, 8.284, 3.584], [1.1, 3.546, 0.641], [3.478, 5.138, 7.13], [5.879, 2.834, 0.385], [6.61, 4.278, 7.636], [1.633, 5.884, 4.651], [2.143, 0.859, 0.158], [0.765, 8.475, 1.177]]}}, "structure_relaxed_by_dft": {"cubic_cell_side_angstrom": 10.044, "positions_angstrom": {"Al": [[6.397, 1.294, 6.09]], "N": [[1.26, 8.642, 7.527], [6.202, 0.323, 7.828], [1.537, 2.304, 9.572], [3.118, 0.165, 8.954], [6.234, 7.578, 7.429], [5.152, 8.607, 9.367], [2.834, 2.513, 3.986], [2.681, 3.892, 7.702], [6.832, 3.838, 9.314], [3.324, 6.677, 8.041], [7.252, 2.389, 1.35], [7.07, 9.55, 2.49], [0.5, 7.178, 4.957], [9.044, 9.396, 4.364], [3.897, 8.999, 6.719], [7.415, 1.53, 4.3], [2.167, 1.321, 6.705], [9.293, 7.949, 1.913], [3.524, 0.201, 4.378]], "O": [[4.573, 3.56, 0.959], [7.584, 5.407, 6.814], [0.185, 1.914, 4.397], [0.851, 9.891, 0.436], [6.603, 7.27, 1.223], [2.903, 5.653, 5.651], [7.3, 7.383, 4.744], [0.916, 2.905, 2.142], [4.067, 7.971, 1.85], [4.794, 1.981, 5.979], [5.193, 1.529, 2.727], [7.849, 8.883, 9.732], [4.474, 7.612, 4.378], [9.571, 3.975, 0.31], [0.899, 4.462, 4.333], [0.098, 3.008, 7.293], [2.242, 4.706, 0.827], [5.136, 4.804, 7.176], [7.306, 2.9, 6.925], [4.352, 5.481, 2.598], [8.682, 7.859, 6.886], [2.914, 0.954, 1.592], [8.628, 1.866, 9.034], [0.638, 6.318, 7.649], [1.356, 8.733, 2.717], [1.441, 7.431, 0.06], [2.256, 6.482, 3.283], [6.081, 9.541, 5.139], [4.535, 6.057, 0.163], [5.186, 1.453, 9.98], [8.722, 0.947, 6.439]], "Si": [[1.734, 7.223, 8.493], [1.22, 2.982, 3.728], [7.75, 8.444, 1.309], [5.092, 7.484, 0.682], [3.788, 6.923, 3.089], [2.48, 9.823, 7.385], [8.243, 3.055, 0.062], [0.218, 7.576, 6.633], [8.959, 1.022, 4.774], [6.752, 8.891, 8.503], [3.315, 1.64, 5.433], [7.408, 6.967, 6.358], [3.617, 1.261, 3.013], [4.842, 0.322, 8.93], [4.561, 7.804, 7.785], [1.66, 2.672, 7.813], [7.344, 8.971, 4.157], [3.835, 4.948, 1.13], [4.451, 9.065, 5.107], [8.772, 2.206, 7.465], [6.807, 1.294, 2.701], [0.036, 8.257, 3.589], [1.09, 3.525, 0.657], [3.48, 5.146, 7.142], [5.868, 2.848, 0.371], [6.618, 4.312, 7.612], [1.643, 5.868, 4.654], [2.125, 0.84, 0.166], [0.754, 8.455, 1.177]]}}, "run_times": ["a learned potential's quench at 7 K/ps in LAMMPS, 4 melts to a run, 4 runs (400 atoms): 4,828 to 4,885 s each on 4 vCPUs (AMD EPYC).", "a learned potential's quench of 6 small cells in LAMMPS (80 atoms): 255 s on 4 vCPUs (AMD EPYC).", "r²SCAN relaxation, 6 runs (80 atoms): 14 to 22 s each on 16 vCPUs (AMD EPYC, Intel Xeon).", "r²SCAN single point, 6 runs (80 atoms): 5 to 14 s each on 16 vCPUs (AMD EPYC, Intel Xeon).", "HSE06 single point, 6 runs (80 atoms): 10 to 15 s each on 16 vCPUs (AMD EPYC)."]}